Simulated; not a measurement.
{"formula": "NiPS", "space_group": "Pmn2_1", "property": "plasma frequency and Fermi velocity", "method": {"name": "r²SCAN", "program": "The DFT code and BoltzTraP2 26.3.1", "known_error": "In our tests on 28 metals, its plasma frequencies missed the measured ones by 13% in the median and were mostly too high, most of all in the magnets Fe and FeSn, at 1.7 and 2.6 times the measured."}, "notes": ["BoltzTraP2 interpolated the bands from 385 irreducible k-points. The sums over the Fermi surface are at 300 K, without spin–orbit coupling. The plasma frequency is Drude's, unscreened. All electrons are taken to have one mean free path λ, which isn't calculated. Correlations that make electrons heavier are left out.", "These are the figures of the magnetic order that is given, and can change much with that order."], "caution": "The crystal's structure or ground state is in some doubt; see the notes after the results.", "values": {"plasma_frequency_eV": 3.43, "rms_fermi_velocity_1e5_m_per_s": 3.69, "resistivity_times_mean_free_path_1e-16_ohm_m2": 17.1, "lowest_plasma_frequency_eV": 3.15, "highest_plasma_frequency_eV": 3.58, "resistivity_times_mean_free_path_along_best_axis_1e-16_ohm_m2": 15.5, "resistivity_times_mean_free_path_along_worst_axis_1e-16_ohm_m2": 19.8, "spin_polarisation_of_current_percent": 27}, "structure": {"cell": {"a": 3.463, "b": 4.588, "c": 5.496}, "sites": [["Ni", "2a", 0, 0.238, 0], ["P", "2a", 0, 0.056, 0.384], ["S", "2a", 0, 0.4305, 0.6142]], "relaxed_in": "r²SCAN", "starting_structure": "a guess, made by putting other elements into a known structure and scaling its cell"}, "ground_state": {"method": "r²SCAN", "program": "dft", "energy_above_hull_meV_per_atom": 31, "magnetic_order": "ferromagnetic", "kind_of_order_is_decided_in_this_method": false}, "notes_on_the_results": {"notes": ["The plasma frequency is 3.58 eV along c, 3.56 along a and 3.15 along b, with a root mean square of 3.43.", "The resistivity times λ is 15.5 × 10⁻¹⁶ Ω m² along a, 16.7 along c and 19.8 along b, with a harmonic mean of 17.1.", "The mean plasma frequency is 2.74 eV for the majority spin and 2.07 eV for the minority spin, which add in squares. In these sums the two spins have 0.22 and 0.26 states per eV and atom, with root-mean-square velocities of 4.36 and 3.01 × 10⁵ m/s. With one relaxation time, the current's spin polarisation is 27%, in favour of the majority spin.", "The remaining notes are on the crystal's structure and ground state.", "The crystal's relaxation began in space group P2_1 with 6 atoms in the primitive cell, and ended within 0.03 Å of the higher symmetry of space group Pmn2_1.", "The crystal lies 31 meV per atom above another structure of this formula, one built by analogy with a form of PdPS, in space group Pbcn.", "The magnetic order is undecided, since the lowest states are too close to rank with confidence. DFT often gives a metal weak moments that the real one lacks, so this one's may not be real."]}, "run_times": {"this_property": ["r²SCAN single point with band energies, 3 runs (6 atoms, 1,008 k-points, spin-polarised): from 11 s (bands at 385 k-points) to 42 s (bands at 320 k-points) on 16 vCPUs, summing to 82 s.", "BoltzTraP2, band interpolation and Boltzmann transport, 2 runs (6 atoms, 7 bands): 7 s (156 irreducible k-points) and 7 s (385 irreducible k-points) on 4 vCPUs (Intel Xeon).", "Together these used 23 vCPU-minutes."]}}